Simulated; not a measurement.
{"material": "P3₁21 Se(10-10) on P-3m1 SrMg₂As₂(0001)", "family": "junctions of semiconductors and insulators", "design": {"substrate": "SrMg2As2", "film": "Se", "fit": 1}, "method": "One abrupt interface between two stoichiometric slabs in vacuum, at 0 K, with the film strained to the substrate. Indices are on the axes of each space group's standard setting. Each crystal was relaxed beforehand in r²SCAN+rVV10 in VASP. The learned potential PET-MAD ranked its faces and endings, and with D3 chose the arrangement, and but for magnetic metals and some other magnets set the film's thinning and inner displacements and each slab's far face, which DFT holds as they are. r²SCAN+rVV10 in our DFT code (PAW, 480 eV, dipole correction) relaxed up to 6 Å on each side of the interface, and the same atoms of each slab alone, for up to three pairs of endings. The values are those of the pair with the highest work of separation less the cost of its two cuts, which is the potential's less what the bare slabs gain in DFT. Band edges are those of the unstrained bulk crystals in HSE06, plus any spin–orbit shift from r²SCAN in VASP, lined up by the atoms' potentials in each slab's middle, and followed to the interface along any field there.", "check_against_measurements": {"summary": "The valence offsets were compared with published measurements on 103 pairs, whatever face was measured, and the conduction offsets on 40, many of them derived from measured gaps. They were 0.91 and 0.93 eV off (root mean square). Half of the valence offsets were within 0.38 eV, but 19 missed by over 1 eV, and the worst by 3.9 eV. Sorted afterwards, those with a face that is said to be made neutral by a partly filled plane, or with a warning of a field, did no better than predicting no change, and those with a gap of over 6 eV were about 1.2 eV off. The work and the dipole are unchecked. About a fifth of the library was added after this comparison: most of its magnets, ordered alloys and semimetals, every crystal of over 24 atoms, and those with Pr, Nd or a noble gas.", "properties": {"valence offset": {"bar": "missed, with a mean error in a change of 0.92 eV, against a bar of 0.35 and 1.76 for predicting no change", "least_change_taken_as_resolved": "0.95 eV"}, "conduction offset": {"bar": "missed, with a mean error in a change of 0.70 eV, against a bar of 0.35 and 1.42 for predicting no change", "least_change_taken_as_resolved": "0.95 eV"}}}, "warnings": ["Nothing tests how far the two crystals would react in time, or whether this interface could be grown. Other faces, endings or oxygen contents can give very different values."], "substrate": {"formula": "SrMg2As2", "space_group": "P-3m1", "lattice_lengths_A": [4.402, 4.402, 7.389], "face": "(0001)", "cells_in_the_ending": 1, "outer_planes_before_relaxing": "Mg, As at 0.8 Å, Sr at 2.7 Å", "on_the_relaxed_bare_face": "each element's outermost atom lies at a depth of 0.0 Å for Mg, 0.6 Å for As and 2.6 Å for Sr", "hse06_gap_eV": 1.86, "r2scan_rvv10_gap_without_spin_orbit_coupling_eV": 1.7, "spin_orbit_coupling_included": true, "bare_ionisation_energy_eV": 4.18, "bare_electron_affinity_eV": 2.32}, "film": {"formula": "Se", "space_group": "P3_121", "lattice_lengths_A": [4.312, 4.312, 5.031], "face": "(10-10)", "cells_in_the_ending": 1, "outer_planes_before_relaxing": "Se, Se at 0.9 Å, Se at 1.7 Å", "note": "The lattice lengths are the unstrained crystal's, and the bare levels the strained film's.", "hse06_gap_eV": 1.57, "r2scan_rvv10_gap_without_spin_orbit_coupling_eV": 1.09, "spin_orbit_coupling_included": true, "bare_ionisation_energy_eV": 5.45, "bare_electron_affinity_eV": 3.87}, "fit": "3 cells of Se(10-10) on 4 of SrMg₂As₂(0001), with [1-210] along [11-20], in 67.1 Å² and 114 atoms; the film is strained by +2.1% and +1.0% in the plane and −1.0% along its normal", "values": {"valence_offset_eV": -0.84, "conduction_offset_eV": -1.12, "work_of_separation_J_per_m2": 0.52, "shortest_distance_across_A": 2.63, "interface_dipole_eV": 0.42, "alignment": "staggered (type II), with the lower conduction edge in Se and the higher valence edge in SrMg₂As₂"}, "standard_errors": {}, "definitions": {"valence_offset_eV": "The film's valence edge less the substrate's.", "conduction_offset_eV": "The film's conduction edge less the substrate's.", "work_of_separation_J_per_m2": "The energy to part the interface into two relaxed slabs, with the film still strained.", "shortest_distance_across_A": "The shortest distance between an atom of the substrate and one of the film.", "interface_dipole_eV": "How far joining raises the film's levels against the substrate's, from where a common vacuum level puts them."}, "search": ["the learned potential PET-MAD, with D3's dispersion, relaxed 32 placings, and has a work of separation of 0.64 J/m² for this one", "SrMg₂As₂ ends, before relaxing and in one cell of its face, in Mg, As at 0.8 Å, Sr at 2.7 Å", "Se ends, before relaxing and in one cell of its face, in Se, Se at 0.9 Å, Se at 1.7 Å", "Se is chiral, and the search may have laid it in either hand"], "other_endings": [], "bonding": "shortest distance across 2.63 Å (Se–Mg, the film's atom first); contacts within 1.17 times their covalent radii and 0.7 Å of both atoms' shortest: Se–Mg 6.0 per nm² at 2.63–2.85 Å", "structure": {"cell_A": [[4.402, 0.0, 0.0], [0.0, 15.249, 0.0], [0.0, 0.0, 56.0]], "symbols": "Mg As Sr As Mg Mg As Sr As Mg Mg As Sr As Mg Mg As Sr As Mg Mg As Sr As Mg Mg As Sr As Mg Mg As Sr As Mg Mg As Sr As Mg Mg As Sr As Mg Mg As Sr As Mg Mg As Sr As Mg Mg As Sr As Mg Se Se Se Se Se Se Se Se Se Se Se Se Se Se Se Se Se Se Se Se Se Se Se Se Se Se Se Se Se Se Se Se Se Se Se Se Se Se Se Se Se Se Se Se Se Se Se Se Se Se Se Se Se Se", "substrate_atoms": 60, "positions_from_the_learned_potential_A": [[2.2, 1.27, 6.63], [4.4, 2.54, 7.22], [0.0, 0.0, 9.23], [2.2, 1.27, 11.15], [-0.0, 2.54, 11.96], [2.2, 1.27, 13.86], [-0.0, 2.54, 14.66], [0.0, 0.0, 16.6], [2.2, 1.27, 18.54], [-0.0, 2.54, 19.35], [2.2, 1.27, 21.24], [4.4, 2.54, 22.02], [4.37, 15.23, 23.98], [2.12, 1.25, 25.78], [4.32, 2.46, 26.64], [4.4, 5.09, 6.63], [2.2, 6.36, 7.22], [2.2, 3.82, 9.23], [-0.0, 5.08, 11.15], [2.2, 6.35, 11.96], [-0.0, 5.08, 13.86], [2.2, 6.35, 14.66], [2.2, 3.81, 16.6], [-0.0, 5.08, 18.54], [2.2, 6.35, 19.35], [-0.0, 5.08, 21.24], [2.2, 6.35, 22.03], [2.19, 3.81, 24.01], [4.4, 5.06, 25.93], [2.19, 6.38, 26.68], [2.2, 8.9, 6.63], [4.4, 10.17, 7.22], [0.0, 7.63, 9.23], [2.2, 8.9, 11.15], [-0.0, 10.17, 11.96], [2.2, 8.9, 13.86], [-0.0, 10.17, 14.66], [-0.0, 7.62, 16.6], [2.2, 8.9, 18.54], [-0.0, 10.17, 19.35], [2.2, 8.9, 21.24], [0.01, 10.17, 22.03], [0.02, 7.61, 23.99], [2.28, 8.9, 25.86], [0.11, 10.16, 26.64], [4.4, 12.71, 6.63], [2.2, 13.98, 7.22], [2.2, 11.44, 9.23], [-0.0, 12.71, 11.15], [2.2, 13.98, 11.96], [-0.0, 12.71, 13.86], [2.2, 13.98, 14.66], [2.2, 11.44, 16.6], [-0.0, 12.71, 18.54], [2.2, 13.98, 19.35], [-0.0, 12.71, 21.24], [2.19, 13.97, 22.01], [2.22, 11.47, 24.01], [0.02, 12.73, 25.93], [2.21, 14.02, 26.75], [1.12, 2.67, 49.37], [4.12, 4.4, 48.59], [1.15, 6.07, 47.69], [3.35, 2.71, 45.55], [1.92, 4.41, 44.72], [3.39, 6.1, 43.88], [1.18, 2.72, 41.86], [4.12, 4.41, 41.03], [1.19, 6.1, 40.18], [3.38, 2.72, 38.17], [1.92, 4.41, 37.33], [3.39, 6.1, 36.49], [1.18, 2.72, 34.47], [4.09, 4.4, 33.64], [1.1, 6.11, 32.78], [3.66, 2.8, 30.82], [2.18, 4.32, 29.77], [3.51, 6.18, 29.04], [1.12, 7.76, 49.37], [4.12, 9.48, 48.59], [1.15, 11.15, 47.69], [3.35, 7.8, 45.55], [1.92, 9.5, 44.72], [3.39, 11.19, 43.88], [1.18, 7.8, 41.86], [4.12, 9.5, 41.03], [1.19, 11.19, 40.18], [3.38, 7.8, 38.17], [1.92, 9.5, 37.33], [3.39, 11.19, 36.49], [1.18, 7.8, 34.47], [4.16, 9.52, 33.63], [1.23, 11.19, 32.81], [3.17, 7.9, 30.76], [1.68, 9.47, 29.88], [2.99, 11.12, 28.63], [1.12, 12.84, 49.37], [4.12, 14.56, 48.59], [1.15, 0.99, 47.69], [3.35, 12.88, 45.55], [1.92, 14.58, 44.72], [3.39, 1.02, 43.88], [1.18, 12.88, 41.86], [4.12, 14.58, 41.03], [1.19, 1.02, 40.18], [3.38, 12.88, 38.17], [1.92, 14.58, 37.33], [3.39, 1.02, 36.49], [1.18, 12.88, 34.47], [4.15, 14.54, 33.53], [1.2, 1.02, 32.8], [3.76, 12.73, 30.28], [2.54, 14.63, 29.53], [4.18, 1.18, 29.16]], "relaxed_positions_A": [[2.2, 1.27, 6.63], [4.4, 2.54, 7.22], [0.0, 0.0, 9.23], [2.2, 1.27, 11.15], [0.0, 2.54, 11.96], [2.2, 1.27, 13.86], [0.0, 2.54, 14.66], [0.0, 0.0, 16.6], [2.2, 1.27, 18.54], [0.0, 2.54, 19.35], [2.2, 1.27, 21.24], [4.39, 2.55, 22.05], [4.35, 15.24, 24.0], [2.08, 1.26, 25.91], [4.28, 2.48, 26.7], [4.4, 5.09, 6.63], [2.2, 6.36, 7.22], [2.2, 3.82, 9.23], [0.0, 5.08, 11.15], [2.2, 6.35, 11.96], [0.0, 5.08, 13.86], [2.2, 6.35, 14.66], [2.2, 3.81, 16.6], [0.0, 5.08, 18.54], [2.2, 6.35, 19.35], [0.0, 5.08, 21.24], [2.21, 6.35, 22.06], [2.17, 3.79, 24.01], [4.38, 5.07, 26.03], [2.17, 6.4, 26.69], [2.2, 8.9, 6.63], [4.4, 10.17, 7.22], [0.0, 7.63, 9.23], [2.2, 8.9, 11.15], [0.0, 10.17, 11.96], [2.2, 8.9, 13.86], [0.0, 10.17, 14.66], [0.0, 7.62, 16.6], [2.2, 8.9, 18.54], [0.0, 10.17, 19.35], [2.2, 8.9, 21.24], [0.0, 10.17, 22.05], [0.02, 7.62, 23.98], [2.32, 8.92, 25.92], [0.18, 10.14, 26.66], [4.4, 12.71, 6.63], [2.2, 13.98, 7.22], [2.2, 11.44, 9.23], [0.0, 12.71, 11.15], [2.2, 13.98, 11.96], [0.0, 12.71, 13.86], [2.2, 13.98, 14.66], [2.2, 11.44, 16.6], [0.0, 12.71, 18.54], [2.2, 13.98, 19.35], [0.0, 12.71, 21.24], [2.19, 13.98, 22.05], [2.22, 11.46, 23.99], [-0.03, 12.72, 26.02], [2.16, 14.0, 26.8], [1.21, 2.71, 49.27], [4.21, 4.43, 48.49], [1.25, 6.11, 47.59], [3.45, 2.75, 45.45], [2.01, 4.45, 44.62], [3.48, 6.14, 43.78], [1.28, 2.75, 41.76], [4.21, 4.45, 40.93], [1.28, 6.14, 40.08], [3.48, 2.75, 38.07], [2.01, 4.45, 37.23], [3.48, 6.14, 36.39], [1.28, 2.75, 34.37], [4.18, 4.44, 33.58], [1.22, 6.14, 32.67], [3.69, 2.78, 30.82], [2.21, 4.3, 29.77], [3.55, 6.12, 28.98], [1.21, 7.79, 49.27], [4.21, 9.52, 48.49], [1.25, 11.19, 47.59], [3.45, 7.83, 45.45], [2.01, 9.53, 44.62], [3.48, 11.22, 43.78], [1.28, 7.84, 41.76], [4.21, 9.53, 40.93], [1.28, 11.22, 40.08], [3.48, 7.84, 38.07], [2.01, 9.53, 37.23], [3.48, 11.22, 36.39], [1.28, 7.84, 34.37], [4.24, 9.54, 33.57], [1.31, 11.21, 32.7], [3.19, 7.9, 30.77], [1.68, 9.42, 29.92], [2.97, 11.1, 28.5], [1.21, 12.88, 49.27], [4.21, 14.6, 48.49], [1.25, 1.02, 47.59], [3.45, 12.91, 45.45], [2.01, 14.61, 44.62], [3.48, 1.06, 43.78], [1.28, 12.92, 41.76], [4.21, 14.61, 40.93], [1.28, 1.06, 40.08], [3.48, 12.92, 38.07], [2.01, 14.61, 37.23], [3.48, 1.06, 36.39], [1.28, 12.92, 34.37], [4.21, 14.58, 33.47], [1.28, 1.03, 32.71], [3.73, 12.68, 30.22], [2.51, 14.6, 29.56], [4.19, 1.13, 29.16]], "largest_force_eV_per_A": 0.03}, "run_times": ["structure search with the learned potential PET-MAD and D3 (114 atoms): 171 s on 16 vCPUs (AMD EPYC).", "r²SCAN+rVV10 potentials and edges of a bulk crystal in our DFT code, 2 runs (3 to 5 atoms): 5 to 14 s each on 16 vCPUs (AMD EPYC, Intel Xeon).", "HSE06 band edges of a bulk crystal in our DFT code, 2 runs (3 to 5 atoms): 12 s each on 16 vCPUs (AMD EPYC).", "r²SCAN+rVV10 relaxation of a slab in our DFT code, 3 runs (54 to 114 atoms): 59 to 795 s each on 16 vCPUs (Intel Xeon).", "r²SCAN+rVV10 single point of a slab in our DFT code, 3 runs (54 to 114 atoms): 63 to 233 s each on 16 vCPUs (Intel Xeon)."]}